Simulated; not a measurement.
{"formula": "YCr4C4", "space_group": "I4/m", "property": "magnetic ground state among collinear orders", "method": {"name": "r²SCAN", "program": "dft", "known_error": "On metals of V to Ni other than oxides and halides in our tests, it told rightly whether a magnet has a net moment or is an antiferromagnet in 82 of 96, made strong magnets' net moments 14% too large on average, and gave moments to 13 of 22 that have no magnetic order. Its competing phases and elements may have used any of our builds. Put on one zero, their energies agreed within 0.13 meV per atom in nine of ten, but about one magnetic run in fifty ended in another state."}, "notes": ["The moments are spins alone, and a site's is that within a sphere whose radius is about 0.4 of its atom's shortest bond.", "The polarisation is averaged over about 0.1 eV.", "Moments that are too large can reverse the polarisation's sign, as they do in iron.", "In our tests r²SCAN made most magnetic metals' net moments too large, a few by over half. A weak moment can be several times too large, and even a large one may not be real."], "caution": "Some of these results are doubtful; see the notes after them.", "structure": {"cell": {"a": 7.743, "c": 3.243}, "sites": [["Y", "2a", 0, 0, 0], ["Cr", "8h", 0.178, 0.3654, 0], ["C", "8h", 0.2534, 0.5991, 0]], "relaxed_in": "r²SCAN", "starting_structure": "a guess, made by putting other elements into another crystal's structure, and relaxing or resizing it with learned potentials"}, "values": {"magnetic_order": "ferromagnetic", "kind_of_order_is_decided_in_this_method": false, "net_moment_μB_per_formula_unit": 3.58, "magnetisation_T": 0.43, "site_moments_μB": {"Cr": 0.86, "C": -0.12}, "spin_polarisation_at_fermi_level_percent": 40, "list_of_orders": [{"order": "parallel spins", "energy_meV_per_magnetic_atom": 0}, {"order": "spins opposed in half of the Cr–Cr pairs at 2.66 Å and none at 2.93 Å", "energy_meV_per_magnetic_atom": 8.3}, {"order": "spins opposed in all of the Cr–Cr pairs at 2.66 Å and none at 2.93 Å", "energy_meV_per_magnetic_atom": 17.6}, {"order": "spins opposed in 1/4 of the Cr–Cr pairs at 2.66 Å and 1/4 at 2.93 Å (0.4 to 0.9 μB on Cr)", "energy_meV_per_magnetic_atom": 40}]}, "ground_state": {"method": "r²SCAN", "program": "dft", "energy_above_hull_meV_per_atom": 0}, "notes_on_the_results": {"notes": ["By their coarse meshes of k-points, the list's energies can be several meV off.", "The magnetic order is undecided, since the lowest states are too close to rank with confidence. One of them has opposed spins and no net moment, and the values are for another.", "No state is clearly lower than this one, of those found from 17 collinear starts. The list's distances and energies, per Cr, are from rougher runs with fewer k-points, on the structure relaxed from parallel spins. With the two compared states relaxed and with the full k-points, the best other state lies 3.0 meV per Cr higher. The list leaves out further states, from +42 up."]}}